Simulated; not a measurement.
{"material": "Cmcm ZrGe₂(001) on Pnma LaGaO₃(100)", "family": "metals on semiconductors and insulators", "design": {"substrate": "LaGaO3", "film": "ZrGe2", "fit": 1}, "method": "One abrupt interface between two stoichiometric slabs in vacuum, at 0 K, with the film strained to the substrate. Indices are on the axes of each space group's standard setting. Each crystal was relaxed beforehand in r²SCAN+rVV10 in VASP. The learned potential PET-MAD ranked its faces and endings, and with D3 chose the arrangement, and but for magnetic metals and some other magnets set the film's thinning and inner displacements and each slab's far face, which DFT holds as they are. r²SCAN+rVV10 in our DFT code (PAW, 480 eV, dipole correction) relaxed up to 6 Å on each side of the interface, and the same atoms of each slab alone, for up to three pairs of endings. The values are those of the pair with the highest work of separation less the cost of its two cuts, which is the potential's less what the bare slabs gain in DFT. Band edges are those of the unstrained bulk crystals in HSE06, plus any spin–orbit shift from r²SCAN in VASP, lined up by the atoms' potentials in each slab's middle, and followed to the interface along any field there.", "check_against_measurements": {"summary": "The barriers were compared with published measurements on 249 pairs, whatever face was measured and with a pair's two barriers related by its measured gap, and were 0.45 eV off for electrons and 0.53 for holes (root mean square), with the largest misses on wide gaps. Their differences between two substrates under one metal beat predicting none, though for electrons only narrowly without the gaps of over 5 eV, but those between two metals on one substrate didn't: they were 0.44 eV off against 0.38, though 70% of those measured at 0.2 eV or more had the right sign. The works were compared with those of 62 pairs, mostly from liquid drops on ceramics or glass and then raised by 28% (the median by which the solid metals' calculated surface energies exceed their liquids' measured surface tensions), and were 0.76 J/m² too high on average, most of all on nitrides, SiC and diamond, and their differences were worse than predicting none (1.04 against 0.54 J/m²). The dipole is unchecked. Where two metals' barriers were calculated to differ by 0.65 eV or more, the measured difference was typically a third of that, so a ranking of metals is the calculation's, and may not hold in real contacts. The 25 electron barriers that were calculated at 0.6 eV or less, with 1.5 eV or more for holes, were 0.5 eV too low on average. About a fifth of the library was added after this comparison: most of its magnets, ordered alloys and semimetals, every crystal of over 24 atoms, and those with Pr, Nd or a noble gas. Eleven electron barriers with those metals, seven of them Cr's, were then 0.77 eV off, or 0.43 without Cr on BN, which was 2.2 eV too low. Three more were stopped unfinished.", "properties": {"electron barrier": {"bar": "missed, with an error in a change of substrate of 0.63 eV, against a bar of 0.40 and 1.31 for predicting no change", "least_change_taken_as_resolved": "0.65 eV"}, "hole barrier": {"bar": "missed, with an error in a change of substrate of 0.80 eV, against a bar of 0.40 and 1.71 for predicting no change", "least_change_taken_as_resolved": "0.8 eV"}}, "failed": {"a barrier's change between two metals on one substrate": "an error of 0.44 eV, against a bar of 0.40 and 0.38 for predicting no change", "work of separation": "an error in a change of 1.04 J/m², against a bar of 0.45 and 0.54 for predicting no change"}}, "known_limit": "Against measurements of liquid metals on crystals with a gap, this method's works of separation did worse than predicting no change. They are those of ideal, clean faces, and can be many times the measured ones, above all on diamond, SiC and nitrides.", "warnings": ["Nothing tests how far the two crystals would react in time, or whether this interface could be grown. Other faces, endings or oxygen contents can give very different values."], "caution": "Some of these results are doubtful; see the notes after them.", "substrate": {"formula": "LaGaO3", "space_group": "Pnma", "lattice_lengths_A": [5.491, 7.771, 5.51], "face": "(100)", "cells_in_the_ending": 1, "outer_planes_before_relaxing": "O₂, La₂Ga₂O₂ at 1.5 Å, O₄ at 2.9 Å (the cut goes through a plane of O₄, and leaves it partly filled, with O₂)", "on_the_relaxed_bare_face": "each element's outermost atom lies at a depth of 0.0 Å for O, 0.8 Å for Ga and 1.0 Å for La", "hse06_gap_eV": 5.5, "r2scan_rvv10_gap_without_spin_orbit_coupling_eV": 4.46, "spin_orbit_coupling_included": true, "bare_ionisation_energy_eV": 7.71, "bare_electron_affinity_eV": 2.21}, "film": {"formula": "ZrGe2", "space_group": "Cmcm", "lattice_lengths_A": [3.81, 15.131, 3.762], "face": "(001)", "cells_in_the_ending": 1, "outer_planes_before_relaxing": "ZrGe₂, ZrGe₂ at 1.9 Å", "on_the_relaxed_bare_face": "each element's outermost atom lies at a depth of 0.0 Å for Ge and 0.3 Å for Zr", "note": "The lattice lengths are the unstrained crystal's, and the bare levels the strained film's.", "bare_work_function_eV": 4.33}, "fit": "3 cells of ZrGe₂(001) on 2 of LaGaO₃(100), with [3-10] along [01-1], in 85.6 Å² and 203 atoms; the film is strained by +2.7% and −3.6% in the plane and +0.7% along its normal", "values": {"electron_barrier_eV": 1.98, "hole_barrier_eV": 3.52, "work_of_separation_J_per_m2": 1.35, "shortest_distance_across_A": 1.96, "interface_dipole_eV": 0.14}, "standard_errors": {"work_of_separation_J_per_m2": 0.06, "electron_barrier_eV": 0.36, "hole_barrier_eV": 0.36, "interface_dipole_eV": 0.45, "shortest_distance_across_A": 0.06}, "definitions": {"electron_barrier_eV": "The substrate's conduction edge less the Fermi level.", "hole_barrier_eV": "The Fermi level less the substrate's valence edge.", "work_of_separation_J_per_m2": "The energy to part the interface into two relaxed slabs, with the film still strained.", "shortest_distance_across_A": "The shortest distance between an atom of the substrate and one of the film.", "interface_dipole_eV": "How far joining raises the film's levels against the substrate's, from where a common vacuum level puts them.", "standard_errors": "Rough allowances for tied endings, a field in a slab, charge in r²SCAN's bands or a semimetal's gap on the k-mesh. They aren't statistical, and leave out the method's own error."}, "search": ["the learned potential PET-MAD, with D3's dispersion, relaxed 30 placings of 2 pairs of endings, and has a work of separation of 1.52 J/m² for this one", "LaGaO₃ ends, before relaxing and in one cell of its face, in O₂, La₂Ga₂O₂ at 1.5 Å, O₄ at 2.9 Å (the cut goes through a plane of O₄, and leaves it partly filled, with O₂)", "ZrGe₂ ends, before relaxing and in one cell of its face, in ZrGe₂, ZrGe₂ at 1.9 Å"], "other_endings": ["in the same DFT with LaGaO₃ ending in O₂, La₂Ga₂O₂ at 1.2 Å, O₄ at 2.6 Å (the cut goes through a plane of O₄, and leaves it partly filled, with O₂), which ranks 0.09 J/m² behind: electron barrier 1.26 eV, hole barrier 4.24 eV, dipole +1.04 eV and work of separation 1.23 J/m², with a bare ionisation energy of 7.53 eV for LaGaO₃ and Zr–O nearest across (its joined cell's furthest atom, of O, moved 2.19 Å; less sure, for a rearranged joined cell and the start of a reaction or of mixing)", "another pair of endings ties with the first, in this ranking or in the potential's alone, so its values could have come first"], "bonding": "shortest distance across 1.96 Å (Ge–O, the film's atom first); contacts within 1.17 times their covalent radii and 0.7 Å of both atoms' shortest: Ge–O 2.3 per nm² at 1.96–2.01 Å, Zr–O 2.3 per nm² at 2.00–2.03 Å, Zr–Ga 1.2 per nm² at 2.91 Å, Ge–La 3.5 per nm² at 3.17–3.41 Å", "structure": {"cell_A": [[5.51, 7.771, 0.0], [-5.51, 7.771, 0.0], [0.0, 0.0, 46.08]], "symbols": "O O La O Ga Ga O La O O O O La O Ga Ga O La O O O O La O Ga Ga O La O O O O La O Ga Ga O La O O O O La O Ga Ga O La O O O O La O Ga Ga O La O O O O La O Ga Ga O La O O O O La O Ga Ga O La O O O O La O Ga Ga O La O O O O La O Ga Ga O La O O O O La O Ga Ga O La O O O O La O Ga Ga O La O O O O La O Ga Ga O La O O O O La O Ga Ga O La O O Zr Ge Ge Zr Ge Ge Zr Ge Ge Zr Ge Ge Zr Ge Ge Zr Ge Ge Zr Ge Ge Zr Ge Ge Zr Ge Ge Zr Ge Ge Zr Ge Ge Zr Ge Ge Zr Ge Ge Zr Ge Ge Zr Ge Ge Zr Ge Ge Zr Ge Ge Zr Ge Ge Zr Ge Ge Zr Ge Ge Zr Ge Ge", "substrate_atoms": 140, "positions_from_the_learned_potential_A": [[-0.77, 7.75, 7.0], [1.03, 3.9, 7.04], [0.13, 9.62, 8.03], [2.95, 5.83, 7.99], [-2.39, 7.73, 7.98], [2.58, 3.89, 8.06], [-2.97, 9.54, 7.95], [0.03, 5.76, 8.08], [-1.25, 11.41, 9.01], [-1.49, 7.95, 9.6], [1.59, 4.05, 9.69], [1.3, 7.52, 9.38], [-2.73, 9.69, 10.69], [-0.38, 13.54, 10.72], [-0.02, 15.5, 10.79], [0.01, 3.88, 10.81], [0.31, 1.94, 10.78], [2.72, 5.89, 10.84], [-1.53, 11.36, 11.98], [-1.46, 8.05, 12.13], [1.23, 4.17, 12.31], [1.23, 7.48, 12.31], [-0.03, 9.71, 13.41], [3.14, 5.83, 13.48], [-2.76, 7.77, 13.53], [2.76, 3.89, 13.53], [-3.14, 9.71, 13.58], [0.03, 5.83, 13.65], [-1.23, 11.37, 14.76], [-1.23, 8.06, 14.76], [1.52, 4.17, 15.05], [1.52, 7.48, 15.05], [-2.73, 9.71, 16.15], [-0.38, 13.6, 16.23], [0.0, 0.0, 16.28], [0.0, 3.89, 16.28], [0.38, 1.94, 16.33], [2.73, 5.83, 16.4], [-1.52, 11.37, 17.5], [-1.52, 8.06, 17.5], [1.23, 4.17, 17.8], [1.23, 7.48, 17.8], [-0.03, 9.71, 18.9], [3.14, 5.83, 18.97], [-2.76, 7.77, 19.02], [2.76, 3.89, 19.02], [-3.14, 9.71, 19.07], [0.03, 5.83, 19.14], [-1.21, 11.37, 20.22], [-1.25, 8.01, 20.28], [1.56, 4.14, 20.6], [1.52, 7.53, 20.57], [-2.75, 9.67, 21.64], [-0.39, 13.59, 21.74], [-5.51, 7.77, 21.74], [0.01, 3.91, 21.75], [0.3, 1.96, 21.82], [2.7, 5.88, 21.94], [-1.5, 11.34, 22.93], [-1.47, 7.99, 22.99], [1.11, 4.12, 23.47], [1.23, 7.54, 23.43], [-0.03, 9.78, 24.34], [3.09, 5.7, 24.31], [-2.79, 7.84, 24.49], [-2.7, 11.59, 24.39], [-3.16, 9.71, 24.19], [-0.15, 5.88, 24.57], [-1.55, 11.21, 25.82], [-1.12, 8.0, 25.61], [4.74, 7.75, 7.0], [1.03, 11.67, 7.04], [0.13, 1.85, 8.03], [-2.56, 5.83, 7.99], [3.12, 7.73, 7.98], [2.58, 11.66, 8.06], [2.54, 9.54, 7.95], [0.03, 13.53, 8.08], [-1.25, 3.64, 9.01], [4.02, 7.95, 9.6], [1.59, 11.82, 9.69], [-4.21, 7.52, 9.38], [2.78, 9.69, 10.69], [-0.38, 5.77, 10.72], [-0.02, 7.73, 10.79], [0.01, 11.65, 10.81], [0.31, 9.71, 10.78], [-2.79, 5.89, 10.84], [-1.53, 3.59, 11.98], [4.05, 8.05, 12.13], [1.23, 11.94, 12.31], [-4.28, 7.48, 12.31], [-0.03, 1.94, 13.41], [-2.37, 5.83, 13.48], [2.76, 7.77, 13.53], [-2.76, 3.89, 13.53], [2.37, 9.71, 13.58], [0.03, 13.6, 13.65], [-1.23, 3.6, 14.76], [4.28, 8.06, 14.76], [1.52, 11.94, 15.05], [-3.99, 7.48, 15.05], [2.78, 9.71, 16.15], [-0.38, 5.83, 16.23], [0.0, 7.77, 16.28], [0.0, 11.66, 16.28], [0.38, 9.71, 16.33], [-2.78, 5.83, 16.4], [-1.52, 3.6, 17.5], [3.99, 8.06, 17.5], [1.23, 11.94, 17.8], [-4.28, 7.48, 17.8], [-0.03, 1.94, 18.9], [-2.37, 5.83, 18.97], [2.76, 7.77, 19.02], [-2.76, 3.89, 19.02], [2.37, 9.71, 19.07], [0.03, 13.6, 19.14], [-1.21, 3.65, 20.23], [4.22, 8.05, 20.33], [1.55, 11.93, 20.6], [-4.05, 7.51, 20.46], [2.81, 9.71, 21.68], [-0.26, 5.85, 21.77], [0.03, 7.8, 21.78], [-0.0, 11.67, 21.75], [0.4, 9.73, 21.82], [-2.75, 5.89, 21.84], [-1.55, 3.76, 22.91], [4.12, 7.96, 23.21], [1.1, 11.99, 23.49], [-4.18, 7.46, 23.09], [-0.01, 1.96, 24.33], [-2.52, 5.86, 24.42], [2.71, 7.89, 24.73], [-2.7, 3.89, 24.45], [2.38, 9.83, 24.22], [-0.09, 13.76, 24.5], [-1.17, 3.68, 25.66], [-4.42, 7.86, 25.63], [-4.48, 8.14, 38.78], [1.03, 5.98, 39.08], [-2.64, 10.35, 38.95], [2.86, 4.86, 37.13], [-2.65, 7.32, 36.96], [1.03, 2.62, 37.13], [-4.49, 8.2, 35.1], [1.03, 5.58, 35.15], [-2.65, 10.41, 35.16], [2.86, 4.82, 33.26], [-2.65, 7.36, 33.26], [1.03, 2.6, 33.26], [-4.48, 8.19, 31.41], [1.03, 5.6, 31.38], [-2.65, 10.4, 31.3], [2.87, 4.86, 29.46], [-2.66, 7.32, 29.55], [1.01, 2.66, 29.36], [-4.46, 8.12, 27.59], [1.08, 5.84, 27.5], [-2.47, 10.54, 27.4], [-0.81, 8.14, 38.78], [-0.81, 13.75, 39.08], [1.03, 10.35, 38.95], [1.03, 12.63, 37.13], [1.03, 7.32, 36.96], [-0.81, 10.39, 37.13], [-0.81, 8.2, 35.1], [-0.81, 13.35, 35.15], [1.03, 10.41, 35.16], [1.03, 12.59, 33.26], [1.03, 7.36, 33.26], [-0.81, 10.37, 33.26], [-0.81, 8.19, 31.39], [-0.81, 13.39, 31.38], [1.03, 10.4, 31.36], [1.02, 12.63, 29.44], [1.03, 7.31, 29.51], [-0.77, 10.36, 29.31], [-0.86, 8.03, 27.59], [-0.85, 13.66, 27.57], [1.07, 10.36, 27.51], [2.86, 8.14, 38.78], [-2.64, 5.98, 39.08], [-0.8, 2.58, 38.95], [-0.81, 4.86, 37.13], [4.7, 7.32, 36.96], [2.87, 10.39, 37.13], [2.86, 8.2, 35.1], [-2.65, 5.58, 35.15], [-0.81, 2.64, 35.16], [-0.81, 4.82, 33.26], [4.7, 7.36, 33.26], [2.86, 10.37, 33.26], [2.86, 8.2, 31.39], [-2.65, 5.59, 31.39], [-0.78, 2.63, 31.31], [-0.82, 4.86, 29.46], [4.7, 7.4, 29.54], [2.83, 10.38, 29.33], [2.87, 8.08, 27.64], [-2.66, 5.83, 27.56], [-0.93, 2.73, 27.39]], "relaxed_positions_A": [[-0.77, 7.75, 7.0], [1.03, 3.9, 7.04], [0.13, 9.62, 8.03], [2.95, 5.83, 7.99], [-2.39, 7.73, 7.98], [2.58, 3.89, 8.06], [-2.97, 9.54, 7.95], [0.03, 5.76, 8.08], [-1.25, 11.41, 9.01], [-1.49, 7.95, 9.6], [1.59, 4.05, 9.69], [1.3, 7.52, 9.38], [-2.73, 9.69, 10.69], [-0.38, 13.54, 10.72], [-0.02, 15.5, 10.79], [0.01, 3.88, 10.81], [0.31, 1.94, 10.78], [2.72, 5.89, 10.84], [-1.53, 11.36, 11.98], [-1.46, 8.05, 12.13], [1.23, 4.17, 12.31], [1.23, 7.48, 12.31], [-0.03, 9.71, 13.41], [3.14, 5.83, 13.48], [-2.76, 7.77, 13.53], [2.76, 3.89, 13.53], [-3.14, 9.71, 13.58], [0.03, 5.83, 13.65], [-1.23, 11.37, 14.76], [-1.23, 8.06, 14.76], [1.52, 4.17, 15.05], [1.52, 7.48, 15.05], [-2.73, 9.71, 16.15], [-0.38, 13.6, 16.23], [0.0, 0.0, 16.28], [0.0, 3.89, 16.28], [0.38, 1.94, 16.33], [2.73, 5.83, 16.4], [-1.52, 11.37, 17.5], [-1.52, 8.06, 17.5], [1.23, 4.17, 17.8], [1.23, 7.48, 17.8], [-0.03, 9.71, 18.9], [3.14, 5.83, 18.97], [-2.76, 7.77, 19.02], [2.76, 3.89, 19.02], [-3.14, 9.71, 19.07], [0.03, 5.83, 19.14], [-1.21, 11.37, 20.21], [-1.24, 8.02, 20.26], [1.56, 4.15, 20.6], [1.52, 7.52, 20.56], [-2.74, 9.67, 21.64], [-0.39, 13.6, 21.7], [-5.51, 7.76, 21.74], [0.01, 3.9, 21.75], [0.32, 1.96, 21.8], [2.71, 5.87, 21.94], [-1.49, 11.34, 22.92], [-1.48, 7.98, 22.98], [1.12, 4.14, 23.46], [1.24, 7.53, 23.4], [-0.04, 9.77, 24.34], [3.11, 5.71, 24.33], [-2.8, 7.84, 24.5], [-2.7, 11.59, 24.39], [-3.15, 9.71, 24.17], [-0.15, 5.88, 24.59], [-1.56, 11.2, 25.83], [-1.13, 8.0, 25.6], [4.74, 7.75, 7.0], [1.03, 11.67, 7.04], [0.13, 1.85, 8.03], [-2.56, 5.83, 7.99], [3.12, 7.73, 7.98], [2.58, 11.66, 8.06], [2.54, 9.54, 7.95], [0.03, 13.53, 8.08], [-1.25, 3.64, 9.01], [4.02, 7.95, 9.6], [1.59, 11.82, 9.69], [-4.21, 7.52, 9.38], [2.78, 9.69, 10.69], [-0.38, 5.77, 10.72], [-0.02, 7.73, 10.79], [0.01, 11.65, 10.81], [0.31, 9.71, 10.78], [-2.79, 5.89, 10.84], [-1.53, 3.59, 11.98], [4.05, 8.05, 12.13], [1.23, 11.94, 12.31], [-4.28, 7.48, 12.31], [-0.03, 1.94, 13.41], [-2.37, 5.83, 13.48], [2.76, 7.77, 13.53], [-2.76, 3.89, 13.53], [2.37, 9.71, 13.58], [0.03, 13.6, 13.65], [-1.23, 3.6, 14.76], [4.28, 8.06, 14.76], [1.52, 11.94, 15.05], [-3.99, 7.48, 15.05], [2.78, 9.71, 16.15], [-0.38, 5.83, 16.23], [0.0, 7.77, 16.28], [0.0, 11.66, 16.28], [0.38, 9.71, 16.33], [-2.78, 5.83, 16.4], [-1.52, 3.6, 17.5], [3.99, 8.06, 17.5], [1.23, 11.94, 17.8], [-4.28, 7.48, 17.8], [-0.03, 1.94, 18.9], [-2.37, 5.83, 18.97], [2.76, 7.77, 19.02], [-2.76, 3.89, 19.02], [2.37, 9.71, 19.07], [0.03, 13.6, 19.14], [-1.2, 3.64, 20.21], [4.23, 8.06, 20.3], [1.55, 11.93, 20.59], [-4.04, 7.5, 20.46], [2.8, 9.7, 21.68], [-0.28, 5.84, 21.74], [0.02, 7.79, 21.77], [0.0, 11.67, 21.75], [0.39, 9.73, 21.8], [-2.76, 5.87, 21.86], [-1.56, 3.75, 22.89], [4.12, 7.98, 23.18], [1.12, 12.01, 23.45], [-4.19, 7.45, 23.1], [-0.01, 1.95, 24.33], [-2.52, 5.84, 24.44], [2.71, 7.88, 24.7], [-2.69, 3.88, 24.43], [2.36, 9.84, 24.21], [-0.06, 13.74, 24.53], [-1.15, 3.68, 25.62], [-4.42, 7.87, 25.61], [-4.5, 8.21, 38.81], [1.01, 6.06, 39.11], [-2.66, 10.43, 38.98], [2.85, 4.94, 37.16], [-2.66, 7.4, 36.99], [1.01, 2.7, 37.16], [-4.5, 8.28, 35.13], [1.01, 5.65, 35.18], [-2.66, 10.49, 35.19], [2.85, 4.9, 33.29], [-2.66, 7.44, 33.29], [1.01, 2.68, 33.29], [-4.5, 8.23, 31.44], [1.01, 5.69, 31.39], [-2.66, 10.46, 31.33], [2.85, 4.92, 29.46], [-2.68, 7.37, 29.57], [1.0, 2.71, 29.4], [-4.47, 8.14, 27.6], [1.05, 5.87, 27.55], [-2.54, 10.54, 27.4], [-0.83, 8.21, 38.81], [-0.82, 13.83, 39.11], [1.02, 10.43, 38.98], [1.01, 12.71, 37.16], [1.01, 7.4, 36.99], [-0.82, 10.47, 37.16], [-0.83, 8.28, 35.13], [-0.83, 13.43, 35.18], [1.01, 10.49, 35.19], [1.01, 12.67, 33.29], [1.01, 7.44, 33.29], [-0.83, 10.45, 33.29], [-0.83, 8.22, 31.4], [-0.82, 13.48, 31.39], [1.01, 10.47, 31.34], [1.0, 12.68, 29.43], [1.01, 7.41, 29.52], [-0.81, 10.42, 29.32], [-0.87, 8.07, 27.6], [-0.87, 13.71, 27.6], [1.05, 10.38, 27.52], [2.85, 8.21, 38.81], [-2.66, 6.06, 39.11], [-0.82, 2.66, 38.98], [-0.83, 4.94, 37.16], [4.68, 7.4, 36.99], [2.85, 10.47, 37.16], [2.85, 8.28, 35.13], [-2.66, 5.65, 35.18], [-0.82, 2.72, 35.19], [-0.83, 4.9, 33.29], [4.68, 7.44, 33.29], [2.85, 10.45, 33.29], [2.85, 8.22, 31.41], [-2.67, 5.69, 31.4], [-0.8, 2.7, 31.32], [-0.83, 4.92, 29.43], [4.69, 7.46, 29.54], [2.82, 10.43, 29.35], [2.83, 8.11, 27.6], [-2.68, 5.89, 27.58], [-0.89, 2.77, 27.39]], "largest_force_eV_per_A": 0.025}, "notes_on_the_results": {"warnings": ["LaGaO₃'s bare levels, and so the dipole, are those of its partly filled plane, and may be far from a real surface's. So may the line-up, where the crystals hardly bond.", "The joined cell has rearranged, moving an atom of O in LaGaO₃ by 2.7 Å, and another search could end elsewhere.", "Alone, the slab of LaGaO₃ has rearranged, moving an atom of O by 2.7 Å, much as in the joined cell. Its bare levels are that slab's, and the work is measured against it."]}, "run_times": ["structure search with the learned potential PET-MAD and D3 (203 atoms): 569 s on 16 vCPUs (AMD EPYC).", "r²SCAN+rVV10 potentials and edges of a bulk crystal in our DFT code (20 atoms): 6 s on 16 vCPUs (AMD EPYC).", "HSE06 band edges of a bulk crystal in our DFT code (20 atoms): 12 s on 60 vCPUs (AMD EPYC).", "r²SCAN+rVV10 relaxation of a slab in our DFT code, 5 runs (63 to 203 atoms): 67 to 1,705 s each on 16 vCPUs (Intel Xeon).", "r²SCAN+rVV10 single point of a slab in our DFT code, 2 runs (203 atoms): 215 to 384 s each on 60 vCPUs (AMD EPYC, Intel Xeon).", "r²SCAN+rVV10 single point of a slab in our DFT code, 3 runs (63 to 140 atoms): 58 to 434 s each on 16 vCPUs (Intel Xeon)."]}